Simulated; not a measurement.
{"formula": "PtTi4S8", "space_group": "C2/m", "property": "orbital make-up of the electronic states", "method": {"name": "r²SCAN, with Löwdin's projections of the states", "program": "our DFT code", "known_error": "In our tests on 61 crystals, our DFT code and VASP agreed within 0.05 eV on a centre and 1 point on a share nine times in ten, but another choice of orbitals often changes a share by 10 to 60% of itself, and typically moves a centre by 0.1 eV, or by 0.3 for an early metal's d and 0.7 for a metal's p."}, "notes": ["Our DFT code projects the states on free atoms' orbitals, made orthogonal by Löwdin's method, and our own script averages over energy, so counts and shares are approximate.", "A shell's centre is the mean energy of the middle 80% of its filled states, over all its element's atoms, and its marks are the means around their 10% and 90% points. Its count includes its share of the bonds, so a formally empty shell has one too.", "Energies are from the Fermi level, and states are counted down to −12 eV, or −17 for Ti 3d and S 3p. A shell may have gaps between its marks, so its centre is a mean and needn't be a level. Weight in a distant band can pull a mark far out, and the centre too.", "Densities of states are of both spins, and are converged to about 5%, except beside narrow peaks and in dips. Those at the Fermi level are averaged over about 0.1 eV, so beside a steep edge they take in its tail.", "The rest of the states lies in shells that aren't named, such as most elements' outer s, or in no orbital, as between the atoms. Most metals' empty p shells aren't projected on, so their neighbours' counts and shares take in part of that weight.", "These states are calculated without spin–orbit coupling, which would split Pt 5d."], "structure": {"cell": {"a": 11.62, "b": 6.881, "c": 8.194, "beta": 133.85}, "sites": [["Pt", "2a", 0, 0, 0], ["Ti", "4h", 0, 0.2598, 0.5], ["Ti", "4i", 0.2606, 0, 0.0036], ["S", "4i", 0.0308, 0, 0.3284], ["S", "4i", 0.4592, 0, 0.6686], ["S", "8j", 0.212, 0.2477, 0.1713]], "relaxed_in": "r²SCAN", "starting_structure": "a guess, made by putting other elements into another crystal's structure, and relaxing or resizing it with learned potentials"}, "values": {"filled_shells": {"Pt 5d": {"electrons_per_atom": 8.6, "centre_eV": -3.89, "lower_mark_eV": -6.1, "upper_mark_eV": -1.2}, "Ti 3d": {"electrons_per_atom": 2.7, "centre_eV": -3.4, "lower_mark_eV": null, "upper_mark_eV": -0.5}, "S 3p": {"electrons_per_atom": 4.6, "centre_eV": -3.94, "lower_mark_eV": -6.1, "upper_mark_eV": -1.9}}, "states_at_the_fermi_level_per_eV_per_atom": 0.24, "mean_states_per_eV_per_atom_in_ranges_from_the_fermi_level": {"−1.5 to 0 eV": 0.26, "−0.3 to 0 eV": 0.26, "0 to 0.3 eV": 0.37, "0 to 1.5 eV": 0.84}, "shares_at_the_fermi_level_percent": {"Ti 3d": 62, "S 3p": 22, "Pt 5d": 10, "the rest": 6}, "states_at_the_fermi_level_per_eV_per_atom_of_its_element": {"Pt 5d": 0.31, "Ti 3d": 0.48, "S 3p": 0.085}}, "ground_state": {"method": "r²SCAN", "program": "our DFT code", "energy_above_hull_meV_per_atom": 37, "magnetic_order": "none"}, "notes_on_the_results": {"notes": ["Part of Ti 3d lies far down, among the s bands, which pull its lower mark down to −8.5 eV, so that isn't given as a value.", "Within 1.5 eV of the Fermi level the density of states, per eV and atom and averaged over about 0.1 eV, is highest (1.69) at +1.40 eV. Within 1.5 eV of the Fermi level it is lowest (0.030) at −1.05 eV."]}, "run_times": {"this_property": ["Our DFT code, r²SCAN single point with density of states (13 atoms, 7×7×7 k-mesh, 13×13×13 k-mesh for the density of states): 66 s on 16 vCPUs (AMD EPYC)."]}}